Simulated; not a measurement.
{"material": "Fm-3m Cu(100) on P2/c ZnWO₄(110)", "family": "metals on semiconductors and insulators", "design": {"substrate": "ZnWO4", "film": "Cu", "fit": 1}, "method": "One abrupt interface between two stoichiometric slabs in vacuum, at 0 K, with the film strained to the substrate. Indices are on the axes of each space group's standard setting. Each crystal was relaxed beforehand in r²SCAN+rVV10 in VASP. The learned potential PET-MAD ranked its faces and endings, and with D3 chose the arrangement, and but for magnetic metals and some other magnets set the film's thinning and inner displacements and each slab's far face, which DFT holds as they are. r²SCAN+rVV10 in our DFT code (PAW, 480 eV, dipole correction) relaxed up to 6 Å on each side of the interface, and the same atoms of each slab alone, for up to three pairs of endings. The values are those of the pair with the highest work of separation less the cost of its two cuts, which is the potential's less what the bare slabs gain in DFT. Band edges are those of the unstrained bulk crystals in HSE06, plus any spin–orbit shift from r²SCAN in VASP, lined up by the atoms' potentials in each slab's middle, and followed to the interface along any field there.", "check_against_measurements": {"summary": "The barriers were compared with published measurements on 249 pairs, whatever face was measured and with a pair's two barriers related by its measured gap, and were 0.45 eV off for electrons and 0.53 for holes (root mean square), with the largest misses on wide gaps. Their differences between two substrates under one metal beat predicting none, though for electrons only narrowly without the gaps of over 5 eV, but those between two metals on one substrate didn't: they were 0.44 eV off against 0.38, though 70% of those measured at 0.2 eV or more had the right sign. The works were compared with those of 62 pairs, mostly from liquid drops on ceramics or glass and then raised by 28% (the median by which the solid metals' calculated surface energies exceed their liquids' measured surface tensions), and were 0.76 J/m² too high on average, most of all on nitrides, SiC and diamond, and their differences were worse than predicting none (1.04 against 0.54 J/m²). The dipole is unchecked. Where two metals' barriers were calculated to differ by 0.65 eV or more, the measured difference was typically a third of that, so a ranking of metals is the calculation's, and may not hold in real contacts. The 25 electron barriers that were calculated at 0.6 eV or less, with 1.5 eV or more for holes, were 0.5 eV too low on average. About a fifth of the library was added after this comparison: most of its magnets, ordered alloys and semimetals, every crystal of over 24 atoms, and those with Pr, Nd or a noble gas. Eleven electron barriers with those metals, seven of them Cr's, were then 0.77 eV off, or 0.43 without Cr on BN, which was 2.2 eV too low. Three more were stopped unfinished.", "properties": {"electron barrier": {"bar": "missed, with an error in a change of substrate of 0.63 eV, against a bar of 0.40 and 1.31 for predicting no change", "least_change_taken_as_resolved": "0.65 eV"}, "hole barrier": {"bar": "missed, with an error in a change of substrate of 0.80 eV, against a bar of 0.40 and 1.71 for predicting no change", "least_change_taken_as_resolved": "0.8 eV"}}, "failed": {"a barrier's change between two metals on one substrate": "an error of 0.44 eV, against a bar of 0.40 and 0.38 for predicting no change", "work of separation": "an error in a change of 1.04 J/m², against a bar of 0.45 and 0.54 for predicting no change"}}, "warnings": ["Nothing tests how far the two crystals would react in time, or whether this interface could be grown. Other faces, endings or oxygen contents can give very different values."], "caution": "Some of these results are doubtful; see the notes after them.", "substrate": {"formula": "ZnWO4", "space_group": "P2/c", "lattice_lengths_A": [4.661, 5.689, 4.908], "face": "(110)", "cells_in_the_ending": 1, "outer_planes_before_relaxing": "O, O at 1.1 Å, ZnWO₂ at 1.8 Å, ZnWO₂ at 2.8 Å (the cut goes through a plane of O₂, and leaves it partly filled, with O)", "on_the_relaxed_bare_face": "each element's outermost atom lies at a depth of 0.0 Å for O, 1.5 Å for W and 2.1 Å for Zn", "hse06_gap_eV": 4.35, "r2scan_rvv10_gap_without_spin_orbit_coupling_eV": 3.26, "spin_orbit_coupling_included": true, "bare_ionisation_energy_eV": 9.55, "bare_electron_affinity_eV": 5.2}, "film": {"formula": "Cu", "space_group": "Fm-3m", "lattice_lengths_A": [3.569, 3.569, 3.569], "face": "(100)", "cells_in_the_ending": 1, "outer_planes_before_relaxing": "Cu, Cu at 1.8 Å", "note": "The lattice lengths are the unstrained crystal's, and the bare levels the strained film's.", "bare_work_function_eV": 4.65}, "fit": "6 cells of Cu(100) on 1 of ZnWO₄(110), with [011] along [001], in 36.1 Å² and 102 atoms; the film is strained by −2.5% and −3.1% in the plane and +3.5% along its normal", "values": {"electron_barrier_eV": 0.8, "hole_barrier_eV": 3.55, "work_of_separation_J_per_m2": 1.14, "shortest_distance_across_A": 1.94, "interface_dipole_eV": -1.35}, "standard_errors": {}, "definitions": {"electron_barrier_eV": "The substrate's conduction edge less the Fermi level.", "hole_barrier_eV": "The Fermi level less the substrate's valence edge.", "work_of_separation_J_per_m2": "The energy to part the interface into two relaxed slabs, with the film still strained.", "shortest_distance_across_A": "The shortest distance between an atom of the substrate and one of the film.", "interface_dipole_eV": "How far joining raises the film's levels against the substrate's, from where a common vacuum level puts them."}, "search": ["the learned potential PET-MAD, with D3's dispersion, relaxed 32 placings of 2 pairs of endings, and has a work of separation of 1.29 J/m² for this one", "ZnWO₄ ends, before relaxing and in one cell of its face, in O, O at 1.1 Å, ZnWO₂ at 1.8 Å, ZnWO₂ at 2.8 Å (the cut goes through a plane of O₂, and leaves it partly filled, with O)"], "other_endings": ["in the same DFT with ZnWO₄ ending in ZnWO₂, O₂ at 0.8 Å, O₂ at 2.0 Å, ZnWO₂ at 2.7 Å, which ranks 0.15 J/m² behind: electron barrier 0.67 eV, hole barrier 3.67 eV, dipole −1.00 eV and work of separation 1.04 J/m², with a bare ionisation energy of 9.32 eV for ZnWO₄ and Cu–O nearest across (its joined cell's furthest atom, of O, moved 1.33 Å; less sure, for a rearranged joined cell and the start of a reaction or of mixing)"], "bonding": "shortest distance across 1.94 Å (Cu–O, the film's atom first); contacts within 1.17 times their covalent radii and 0.7 Å of both atoms' shortest: Cu–O 11.1 per nm² at 1.94–2.16 Å, Cu–Zn 5.5 per nm² at 2.46–2.52 Å", "structure": {"cell_A": [[4.908, 0.0, 0.0], [-0.039, 7.354, 0.0], [0.0, 0.0, 44.8]], "symbols": "O O W Zn O O O O Zn W O O O O W Zn O O O O Zn W O O O O W Zn O O O O Zn W O O O O W Zn O O O O Zn W O O O O W Zn O O O O Zn W O O Cu Cu Cu Cu Cu Cu Cu Cu Cu Cu Cu Cu Cu Cu Cu Cu Cu Cu Cu Cu Cu Cu Cu Cu Cu Cu Cu Cu Cu Cu Cu Cu Cu Cu Cu Cu Cu Cu Cu Cu Cu Cu", "substrate_atoms": 60, "positions_from_the_learned_potential_A": [[0.73, 0.32, 6.82], [2.9, 6.49, 8.05], [1.41, 0.09, 8.35], [1.43, 3.78, 8.93], [2.09, 1.82, 8.71], [0.52, 5.5, 8.74], [4.75, 0.37, 9.54], [3.23, 4.18, 9.54], [3.7, 2.01, 9.91], [3.82, 5.89, 9.83], [2.31, 6.78, 10.44], [0.53, 3.03, 10.56], [4.55, 5.7, 11.47], [2.83, 1.99, 11.69], [1.28, 2.97, 12.2], [1.29, 6.64, 12.14], [2.04, 4.57, 12.39], [0.38, 1.06, 12.45], [4.64, 3.28, 13.24], [2.96, 7.1, 13.28], [3.72, 5.06, 13.48], [3.74, 1.37, 13.5], [2.19, 2.35, 14.0], [0.51, 6.03, 14.16], [4.48, 1.26, 15.13], [2.8, 4.94, 15.28], [1.25, 5.93, 15.79], [1.27, 2.23, 15.8], [2.03, 0.19, 16.01], [0.34, 4.02, 16.04], [4.6, 6.23, 16.85], [2.96, 2.7, 16.88], [3.72, 0.66, 17.09], [3.7, 4.32, 17.1], [2.15, 5.3, 17.61], [0.51, 1.63, 17.76], [4.44, 4.22, 18.73], [2.8, 0.54, 18.89], [1.25, 1.53, 19.39], [1.23, 5.18, 19.41], [1.99, 3.15, 19.61], [0.31, 6.97, 19.65], [4.61, 1.84, 20.46], [2.9, 5.64, 20.52], [3.68, 3.63, 20.63], [3.66, 7.26, 20.7], [2.16, 0.9, 21.2], [0.44, 4.57, 21.46], [4.38, 7.18, 22.33], [2.68, 3.48, 22.48], [1.09, 4.5, 23.12], [1.18, 0.69, 22.87], [1.84, 6.1, 23.41], [0.24, 2.47, 23.27], [4.45, 4.75, 24.09], [2.72, 1.15, 24.09], [3.27, 6.27, 24.88], [3.5, 2.74, 24.11], [2.06, 3.83, 24.83], [4.16, 2.66, 25.84], [2.39, 6.65, 37.98], [3.62, 5.43, 36.19], [2.39, 6.66, 34.36], [3.62, 5.43, 32.54], [2.36, 6.64, 30.69], [3.46, 5.4, 28.83], [2.24, 6.82, 27.04], [2.4, 4.2, 37.98], [3.63, 2.98, 36.19], [2.4, 4.2, 34.36], [3.63, 2.98, 32.54], [2.37, 4.21, 30.72], [3.69, 2.97, 28.98], [2.16, 4.41, 26.82], [2.42, 1.75, 37.98], [3.65, 0.52, 36.19], [2.41, 1.75, 34.36], [3.65, 0.53, 32.54], [2.45, 1.75, 30.73], [3.7, 0.51, 28.89], [2.64, 1.87, 27.1], [4.84, 6.65, 37.98], [1.17, 5.43, 36.19], [4.84, 6.66, 34.36], [1.17, 5.43, 32.54], [4.82, 6.65, 30.7], [1.02, 5.43, 28.8], [4.66, 6.55, 26.98], [4.86, 4.2, 37.98], [1.18, 2.98, 36.19], [4.86, 4.2, 34.36], [1.18, 2.98, 32.54], [4.85, 4.22, 30.72], [1.25, 3.01, 28.83], [4.67, 4.14, 27.08], [4.87, 1.75, 37.98], [1.19, 0.52, 36.19], [4.87, 1.75, 34.36], [1.19, 0.53, 32.54], [0.0, 1.76, 30.72], [1.25, 0.54, 28.91], [0.26, 1.55, 27.06]], "relaxed_positions_A": [[0.73, 0.32, 6.82], [2.9, 6.49, 8.05], [1.41, 0.09, 8.35], [1.43, 3.78, 8.93], [2.09, 1.82, 8.71], [0.52, 5.5, 8.74], [4.75, 0.37, 9.54], [3.23, 4.18, 9.54], [3.7, 2.01, 9.91], [3.82, 5.89, 9.83], [2.31, 6.78, 10.44], [0.53, 3.03, 10.56], [4.55, 5.7, 11.47], [2.83, 1.99, 11.69], [1.28, 2.97, 12.2], [1.29, 6.64, 12.14], [2.04, 4.57, 12.39], [0.38, 1.06, 12.45], [4.64, 3.28, 13.24], [2.96, 7.1, 13.28], [3.72, 5.06, 13.48], [3.74, 1.37, 13.5], [2.19, 2.35, 14.0], [0.51, 6.03, 14.16], [4.48, 1.26, 15.13], [2.8, 4.94, 15.28], [1.25, 5.93, 15.79], [1.27, 2.23, 15.8], [2.03, 0.19, 16.01], [0.34, 4.02, 16.04], [4.6, 6.23, 16.85], [2.96, 2.7, 16.88], [3.72, 0.66, 17.09], [3.7, 4.32, 17.1], [2.15, 5.3, 17.61], [0.51, 1.63, 17.76], [4.44, 4.22, 18.73], [2.8, 0.54, 18.89], [1.25, 1.53, 19.39], [1.23, 5.18, 19.41], [1.99, 3.15, 19.61], [0.31, 6.97, 19.65], [4.61, 1.84, 20.46], [2.9, 5.65, 20.51], [3.67, 3.62, 20.69], [3.67, 7.26, 20.71], [2.16, 0.9, 21.2], [0.44, 4.59, 21.44], [4.4, 7.19, 22.33], [2.69, 3.47, 22.48], [1.11, 4.48, 23.09], [1.2, 0.71, 22.91], [1.86, 6.09, 23.4], [0.25, 2.49, 23.25], [4.48, 4.74, 24.1], [2.74, 1.16, 24.09], [3.27, 6.21, 24.92], [3.53, 2.75, 24.16], [2.09, 3.84, 24.85], [4.21, 2.59, 25.85], [2.41, 6.64, 38.07], [3.64, 5.41, 36.28], [2.41, 6.64, 34.45], [3.64, 5.41, 32.63], [2.39, 6.62, 30.77], [3.47, 5.38, 28.88], [2.24, 6.85, 27.06], [2.42, 4.18, 38.07], [3.65, 2.96, 36.28], [2.42, 4.19, 34.45], [3.65, 2.96, 32.63], [2.39, 4.19, 30.8], [3.7, 2.95, 29.05], [2.16, 4.44, 26.86], [2.43, 1.73, 38.07], [3.66, 0.51, 36.28], [2.43, 1.74, 34.45], [3.66, 0.51, 32.63], [2.46, 1.73, 30.81], [3.72, 0.48, 28.94], [2.66, 1.9, 27.18], [4.86, 6.64, 38.07], [1.18, 5.41, 36.28], [4.86, 6.64, 34.45], [1.18, 5.41, 32.63], [4.84, 6.63, 30.78], [1.04, 5.43, 28.86], [4.67, 6.48, 27.0], [4.87, 4.18, 38.07], [1.2, 2.96, 36.28], [4.87, 4.19, 34.45], [1.2, 2.96, 32.63], [4.86, 4.2, 30.79], [1.26, 3.01, 28.88], [4.67, 4.07, 27.14], [4.89, 1.73, 38.07], [1.21, 0.51, 36.28], [4.89, 1.74, 34.45], [1.21, 0.51, 32.63], [0.02, 1.74, 30.8], [1.27, 0.52, 28.98], [0.29, 1.49, 27.11]], "largest_force_eV_per_A": 0.078}, "notes_on_the_results": {"known_limit": "Against measurements of liquid metals on crystals with a gap, this method's works of separation did worse than predicting no change. They are those of ideal, clean faces, and can be many times the measured ones, above all on diamond, SiC and nitrides. ", "warnings": ["ZnWO₄'s bare levels, and so the dipole, are those of its partly filled plane, and may be far from a real surface's. So may the line-up, where the crystals hardly bond."]}, "run_times": ["structure search with the learned potential PET-MAD and D3 (102 atoms): 242 s on 16 vCPUs (AMD EPYC).", "r²SCAN+rVV10 potentials and edges of a bulk crystal in our DFT code (12 atoms): 11 s on 16 vCPUs (Intel Xeon).", "HSE06 band edges of a bulk crystal in our DFT code (12 atoms): 9 s on 16 vCPUs (AMD EPYC).", "r²SCAN+rVV10 relaxation of a slab in our DFT code, 5 runs (42 to 102 atoms): 20 to 302 s each on 16 vCPUs (AMD EPYC, Intel Xeon).", "r²SCAN+rVV10 single point of a slab in our DFT code, 5 runs (42 to 102 atoms): 36 to 400 s each on 16 vCPUs (AMD EPYC, Intel Xeon)."]}